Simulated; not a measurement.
{"subject": "Diffusion of Hf along the coincidence interface of Rh(111) with Ti-terminated TiN(111)", "series": ["Solutes and the host's own atoms diffusing along the coincidence interface of Rh(111) with Ti-terminated TiN(111), in which the moving element changes", "Diffusion of Hf along interfaces of Rh (fcc), in which the liner or cap changes"], "method": "Plane-wave PAW r²SCAN, at a cutoff of 510 eV, with no spin–orbit coupling, zero-point energy, tunnelling or entropy. The periodic cell has 187 sites and one defect, 10.7 Å from its images. Its size is fixed, as are the atoms at its second interface, 13.2 Å away through the Rh and 9.4 Å on the other side. The perfect crystal's cell has 108 sites, and meshes that are about as dense. A learned potential proposed the defect's forms and the hops between them, some of several atoms at once, from 4.5 Å into the Rh, where heights are negative, to 1.0 Å beyond the interface. The guest wasn't tried on the sites of the TiN or inside that, where it may lie lower. An optimiser of ours then relaxed on r²SCAN's forces the forms that might be lowest, and the forms and saddles of the lowest routes, aiming at 0.03 eV/Å, on 4 k-points and with a Gaussian smearing of 0.25 eV. Those runs had no spin. It passed by those of the host's hops that the potential, corrected by the case's DFT results, put about 0.3 eV or more under their route's top. Hops in which atoms pass from site to site in a ring round the cell were left out. Each relaxed hop was traced from end to end, in steps that move no atom by more than about 1 Å, so a short one may have no points but its ends and its top. No frequencies were calculated. Each energy is a single point on 25 k-points, with a search for lower electronic states, extrapolated from a smearing of 0.15 eV. There the program solves a few k-points and interpolates to the rest, and the search's trials take a coarser mesh. The other methods are such single points on r²SCAN's deciding structures, on 25 k-points, scaled to their own volume of Rh: PBEsol (480 eV, lengths × 0.9943) and RPBE (480 eV, lengths × 1.0142). Lengths, charges and moments are r²SCAN's. A route is a chain of hops that carries Hf on without end, at least partly along the named direction, and its migration barrier is its highest point over that defect's lowest form. A guest and its vacancy or extra atom travel together, within about half the cell's width, so routes on which they part are left out. Each activation energy counts from the lowest state in its own cell, so where the interface binds the mover it can have a higher one than the crystal and still carry more. An activation energy adds the cost of forming that defect from the lowest state of Hf in the same cell, with the host's atoms taken from or given to the perfect crystal.", "known_errors": "In random cases without a gap, a second search, twice as hard and on another potential, changed the easiest direction's value by 0.03 eV on average (2% of the mean value), and by over 0.1 eV in 4 of 32, and the other direction's by 0.02 eV on average (1% of the mean value), and by over 0.1 eV in 3 of 32. In tests, mostly of metals' grain boundaries, a new search in a cell of about twice the area changed the easiest direction's value by 0.15 eV on average (8% of the mean value), and by over 0.1 eV in 7 of 12, and the other direction's by 0.13 eV on average (6% of the mean value), and by over 0.1 eV in 3 of 11. One ordered boundary or interface at 0 K isn't a real one, which is more disordered and has many routes.", "lab_check": "This sort missed its lab check, of activation energies along wires' interfaces. Differences between liners or caps were off by 0.39 eV, or 128% of their measured size. Real liners and caps are often amorphous, and ours are crystals.", "clean_interface": {"method": "r²SCAN", "surface_cells_of_wire_and_partner": [16, 13], "angle_between_their_shortest_lattice_vectors_deg": 13.9, "wire_strain_percent": 0, "partner_principal_strains_percent": [-0.4, -0.4], "wire_thickness_A": 13.2, "partner_thickness_A": 9.4, "wire_atoms_in_a_full_layer": 16, "wire_atoms_added_at_the_interface": 0, "wires_outer_layers": [{"atoms": 16, "spacing_from_the_partners_first_layer_A": 2.15}], "pairs_across_the_interface": {"Rh-N": {"shortest_A": 3.32}, "Rh-Ti": {"shortest_A": 2.34, "within_3.62_A": {"pairs_per_nm2": 54.0, "mean_A": 2.91}}}, "work_of_separation_J_m2": 5.56, "work_of_parting_one_layer_within_the_wire_J_m2": 3.4, "found_by": "learned potentials' searches over translations and the number of the wire's atoms, with the lowest forms relaxed in r²SCAN. The orientation and termination were chosen, and the interface was kept sharp."}, "doubts": ["Some of these results are doubtful; see the notes after them."], "in_the_perfect_crystal": [{"defect": "Hf on a site", "searched": {"PET-MAD": {"starts": 5, "forms": 1}, "r²SCAN": {"forms": 1}}, "forms": [{"form": "A", "Hf": {"neighbours_A": {"Rh": [2.71, 2.71, 2.72, 2.72, 2.72, 2.72, 2.72, 2.72, 2.72, 2.72, 2.72, 2.72]}, "next_atom_beyond_those_A": 3.79, "Voronoi_volume_A3": 14.2, "from_the_nearest_Rh_site_A": 0.0, "Bader_charge_e": 1.77}, "over_the_lowest_form_eV": {"r²SCAN": 0.0}}], "lowest_form_over_the_lowest_state_of_Hf_here_eV": {"r²SCAN": 0.0, "PBEsol": 0.0, "RPBE": 0.0}}, {"defect": "Hf in place of Rh, with one Rh vacancy", "searched": {"PET-MAD": {"starts": 20, "forms": 5, "paths": 14}, "r²SCAN": {"forms": 3, "paths": 2, "further_tops_looked_at": 1}}, "forms": [{"form": "A", "Hf": {"neighbours_A": {"Rh": [2.7, 2.7, 2.7, 2.7, 2.72, 2.72, 2.73, 2.73, 2.73, 2.73, 2.74, 2.77]}, "next_atom_beyond_those_A": 3.75, "Voronoi_volume_A3": 14.3, "from_the_nearest_Rh_site_A": 0.05, "Bader_charge_e": 1.78}, "emptiest_Rh_site_before_it_was_emptied": {"neighbours_A": {"Rh": [2.69, 2.69, 2.69, 2.69, 2.69, 2.69, 2.69, 2.69, 2.69, 2.69, 2.69, 2.69]}, "next_atom_beyond_those_A": 3.8, "Voronoi_volume_A3": 13.7}, "nearest_atom_to_that_site_now_A": 2.58, "Hf_to_that_A": 5.32, "over_the_lowest_form_eV": {"r²SCAN": 0.0}}, {"form": "B", "Hf": {"neighbours_A": {"Rh": [2.66, 2.66, 2.66, 2.66, 2.71, 2.71, 2.77, 2.77, 2.77, 2.77, 2.83]}, "next_atom_beyond_those_A": 3.64, "Voronoi_volume_A3": 15.5, "from_the_nearest_Rh_site_A": 0.15, "Bader_charge_e": 1.78}, "emptiest_Rh_site_before_it_was_emptied": {"neighbours_A": {"Rh": [2.69, 2.69, 2.69, 2.69, 2.69, 2.69, 2.69, 2.69, 2.69, 2.69, 2.69, 2.69]}, "next_atom_beyond_those_A": 3.8, "Voronoi_volume_A3": 13.7}, "nearest_atom_to_that_site_now_A": 2.54, "Hf_to_that_A": 2.54, "over_the_lowest_form_eV": {"r²SCAN": 0.06}}, {"form": "C", "Hf": {"neighbours_A": {"Rh": [2.71, 2.71, 2.71, 2.71, 2.71, 2.72, 2.72, 2.72, 2.72, 2.72, 2.73, 2.74]}, "next_atom_beyond_those_A": 3.78, "Voronoi_volume_A3": 14.2, "from_the_nearest_Rh_site_A": 0.01, "Bader_charge_e": 1.77}, "emptiest_Rh_site_before_it_was_emptied": {"neighbours_A": {"Rh": [2.69, 2.69, 2.69, 2.69, 2.69, 2.69, 2.69, 2.69, 2.69, 2.69, 2.69, 2.69]}, "next_atom_beyond_those_A": 3.8, "Voronoi_volume_A3": 13.7}, "nearest_atom_to_that_site_now_A": 2.63, "Hf_to_that_A": 4.65, "over_the_lowest_form_eV": {"r²SCAN": 0.19}}], "lowest_form_over_the_lowest_state_of_Hf_here_eV": {"r²SCAN": 1.66, "PBEsol": 1.91, "RPBE": 1.57}, "main_hops": [{"hop": 1, "between_forms": ["B", "B"], "atoms_that_move_A": [["Hf", 2.39]], "Hf_at_the_top": {"neighbours_A": {"Rh": [2.49, 2.49, 2.49, 2.49, 2.95, 2.95, 2.95, 2.96]}, "next_atom_beyond_those_A": 3.52, "Voronoi_volume_A3": 17.6, "Bader_charge_e": 1.79}, "top_over_its_two_ends_eV": {"r²SCAN": [1.15, 1.15]}, "top_over_the_lowest_form_eV": {"r²SCAN": 1.21}}, {"hop": 2, "between_forms": ["B", "C"], "atoms_that_move_A": [["Rh", 2.59]], "Rh_at_the_top": {"neighbours_A": {"Rh": [2.46, 2.46, 2.47, 2.48]}, "next_atom_beyond_those_A": 2.86, "Voronoi_volume_A3": 17.2, "Bader_charge_e": 0.03}, "top_over_its_two_ends_eV": {"r²SCAN": [1.82, 1.69]}, "top_over_the_lowest_form_eV": {"r²SCAN": 1.88}}], "lowest_route_in_any_direction": {"hops_in_a_repeat": 7, "repeat_A": 2.69, "highest_hop": 2, "migration_barrier_eV": {"r²SCAN": 1.88, "PBEsol": 1.96, "RPBE": 1.71}}}, {"defect": "Hf as an interstitial, or on a site beside an interstitial Rh atom", "not_calculated": "The learned potential put this defect's forms, and any routes that it found, over 1 eV above another's."}], "at_the_interface": [{"defect": "Hf on a site", "searched": {"PET-MAD": {"starts": 28, "forms": 12}, "r²SCAN": {"forms": 5}}, "forms": [{"form": "A", "Hf": {"height_A": -3.24, "neighbours_A": {"Rh": [2.69, 2.7, 2.7, 2.71, 2.73, 2.73, 2.75, 2.75, 2.76, 2.77, 2.78, 2.79]}, "next_atom_beyond_those_A": 3.69, "Voronoi_volume_A3": 14.5, "from_the_nearest_Rh_site_A": 0.07, "Bader_charge_e": 1.76}, "over_the_lowest_form_eV": {"r²SCAN": 0.0}}, {"form": "B", "Hf": {"height_A": -3.25, "neighbours_A": {"Rh": [2.69, 2.71, 2.71, 2.71, 2.75, 2.75, 2.75, 2.75, 2.75, 2.76, 2.77, 2.8]}, "next_atom_beyond_those_A": 3.75, "Voronoi_volume_A3": 14.6, "from_the_nearest_Rh_site_A": 0.06, "Bader_charge_e": 1.76}, "over_the_lowest_form_eV": {"r²SCAN": 0.03}}], "lowest_form_over_the_lowest_state_of_Hf_here_eV": {"r²SCAN": 0.0, "PBEsol": 0.0, "RPBE": 0.0}}, {"defect": "Hf in place of Rh, with one Rh vacancy", "searched": {"PET-MAD": {"starts": 292, "forms": 281, "paths": 603}, "r²SCAN": {"forms": 34, "paths": 16, "further_tops_looked_at": 28}}, "forms": [{"form": "A", "Hf": {"height_A": -3.26, "neighbours_A": {"Rh": [2.68, 2.7, 2.72, 2.72, 2.73, 2.73, 2.75, 2.75, 2.76, 2.76, 2.78, 2.79]}, "next_atom_beyond_those_A": 3.76, "Voronoi_volume_A3": 14.5, "from_the_nearest_Rh_site_A": 0.07, "Bader_charge_e": 1.78}, "emptiest_Rh_site_before_it_was_emptied": {"height_A": -3.35, "neighbours_A": {"Rh": [2.65, 2.65, 2.66, 2.68, 2.68, 2.68, 2.69, 2.7, 2.71, 2.71, 2.76, 2.79]}, "next_atom_beyond_those_A": 3.76, "Voronoi_volume_A3": 13.9}, "nearest_atom_to_that_site_now_A": 2.45, "Hf_to_that_A": 5.35, "over_the_lowest_form_eV": {"r²SCAN": 0.0}}, {"form": "B", "Hf": {"height_A": -3.12, "neighbours_A": {"Rh": [2.65, 2.66, 2.67, 2.73, 2.73, 2.74, 2.75, 2.79, 2.82, 2.83, 2.87]}, "next_atom_beyond_those_A": 3.59, "Voronoi_volume_A3": 16.0, "from_the_nearest_Rh_site_A": 0.28, "Bader_charge_e": 1.77}, "emptiest_Rh_site_before_it_was_emptied": {"height_A": -1.18, "neighbours_A": {"Ti": [2.34], "Rh": [2.65, 2.65, 2.65, 2.66, 2.68, 2.69, 2.7, 2.71, 2.73]}, "next_atom_beyond_those_A": 3.4, "Voronoi_volume_A3": 14.0}, "nearest_atom_to_that_site_now_A": 2.14, "Hf_to_that_A": 2.37, "over_the_lowest_form_eV": {"r²SCAN": 0.06}}, {"form": "C", "Hf": {"height_A": -3.26, "neighbours_A": {"Rh": [2.7, 2.7, 2.7, 2.72, 2.72, 2.73, 2.74, 2.76, 2.76, 2.76, 2.77, 2.79]}, "next_atom_beyond_those_A": 3.74, "Voronoi_volume_A3": 14.5, "from_the_nearest_Rh_site_A": 0.08, "Bader_charge_e": 1.78}, "emptiest_Rh_site_before_it_was_emptied": {"height_A": -3.34, "neighbours_A": {"Rh": [2.66, 2.67, 2.67, 2.68, 2.69, 2.69, 2.69, 2.7, 2.71, 2.72, 2.73, 2.74]}, "next_atom_beyond_those_A": 3.73, "Voronoi_volume_A3": 13.9}, "nearest_atom_to_that_site_now_A": 2.5, "Hf_to_that_A": 5.32, "over_the_lowest_form_eV": {"r²SCAN": 0.06}}, {"form": "D", "Hf": {"height_A": -3.3, "neighbours_A": {"Rh": [2.61, 2.68, 2.7, 2.72, 2.72, 2.73, 2.73, 2.76, 2.79, 2.82, 2.82]}, "next_atom_beyond_those_A": 3.61, "Voronoi_volume_A3": 15.6, "from_the_nearest_Rh_site_A": 0.11, "Bader_charge_e": 1.76}, "emptiest_Rh_site_before_it_was_emptied": {"height_A": -3.38, "neighbours_A": {"Rh": [2.65, 2.65, 2.65, 2.68, 2.68, 2.68, 2.69, 2.69, 2.69, 2.71, 2.71, 2.71]}, "next_atom_beyond_those_A": 3.77, "Voronoi_volume_A3": 13.7}, "nearest_atom_to_that_site_now_A": 2.53, "Hf_to_that_A": 2.62, "over_the_lowest_form_eV": {"r²SCAN": 0.24}}, {"form": "E", "Hf": {"height_A": -3.36, "neighbours_A": {"Rh": [2.64, 2.65, 2.68, 2.69, 2.7, 2.71, 2.74, 2.74, 2.78, 2.79, 2.79]}, "next_atom_beyond_those_A": 3.64, "Voronoi_volume_A3": 15.4, "from_the_nearest_Rh_site_A": 0.15, "Bader_charge_e": 1.75}, "emptiest_Rh_site_before_it_was_emptied": {"height_A": -3.35, "neighbours_A": {"Rh": [2.65, 2.65, 2.66, 2.68, 2.68, 2.68, 2.69, 2.7, 2.71, 2.71, 2.76, 2.79]}, "next_atom_beyond_those_A": 3.76, "Voronoi_volume_A3": 13.9}, "nearest_atom_to_that_site_now_A": 2.55, "Hf_to_that_A": 2.56, "over_the_lowest_form_eV": {"r²SCAN": 0.47}}, {"form": "F", "Hf": {"height_A": -3.16, "neighbours_A": {"Rh": [2.62, 2.64, 2.68, 2.68, 2.71, 2.77, 2.78, 2.81, 2.81, 2.82, 2.86]}, "next_atom_beyond_those_A": 3.6, "Voronoi_volume_A3": 15.9, "from_the_nearest_Rh_site_A": 0.22, "Bader_charge_e": 1.77}, "emptiest_Rh_site_before_it_was_emptied": {"height_A": -1.05, "neighbours_A": {"Ti": [2.47, 2.77], "Rh": [2.62, 2.68, 2.69, 2.72, 2.72, 2.74, 2.74, 2.76, 2.79]}, "next_atom_beyond_those_A": 3.15, "Voronoi_volume_A3": 14.2}, "nearest_atom_to_that_site_now_A": 2.38, "Hf_to_that_A": 2.54, "over_the_lowest_form_eV": {"r²SCAN": 0.75}}, {"form": "G", "Hf": {"height_A": -3.26, "neighbours_A": {"Rh": [2.68, 2.7, 2.71, 2.72, 2.73, 2.73, 2.74, 2.74, 2.75, 2.75, 2.77, 2.82]}, "next_atom_beyond_those_A": 3.73, "Voronoi_volume_A3": 14.5, "from_the_nearest_Rh_site_A": 0.13, "Bader_charge_e": 1.75}, "emptiest_Rh_site_before_it_was_emptied": {"height_A": -1.06, "neighbours_A": {"Ti": [2.47, 2.78], "Rh": [2.62, 2.66, 2.68, 2.71, 2.72, 2.73, 2.74, 2.77, 2.8]}, "next_atom_beyond_those_A": 3.13, "Voronoi_volume_A3": 14.2}, "nearest_atom_to_that_site_now_A": 2.38, "Hf_to_that_A": 4.76, "over_the_lowest_form_eV": {"r²SCAN": 0.86}}], "lowest_form_over_the_lowest_state_of_Hf_here_eV": {"r²SCAN": 1.25, "PBEsol": 1.5, "RPBE": 1.2}, "main_hops": [{"hop": 1, "between_forms": ["D", "E"], "atoms_that_move_A": [["Hf", 2.47]], "Hf_at_the_top": {"height_A": -3.36, "neighbours_A": {"Rh": [2.47, 2.49, 2.53, 2.54]}, "next_atom_beyond_those_A": 2.84, "Voronoi_volume_A3": 17.6, "Bader_charge_e": 1.77}, "top_over_its_two_ends_eV": {"r²SCAN": [1.23, 1.0]}, "top_over_the_lowest_form_eV": {"r²SCAN": 1.47}}, {"hop": 2, "between_forms": ["one that isn't listed", "one that isn't listed"], "atoms_that_move_A": [["Rh", 2.63]], "Rh_at_the_top": {"height_A": -3.37, "neighbours_A": {"Rh": [2.45, 2.46, 2.52, 2.58, 2.81, 2.85, 2.92]}, "next_atom_beyond_those_A": 3.17, "Voronoi_volume_A3": 17.5, "Bader_charge_e": -0.01}, "top_over_the_lowest_form_eV": {"r²SCAN": 1.85}}, {"hop": 3, "between_forms": ["E", "one that isn't listed"], "atoms_that_move_A": [["Rh", 2.49]], "Rh_at_the_top": {"height_A": -2.21, "neighbours_A": {"Rh": [2.49, 2.54, 2.55], "Hf": [2.51]}, "next_atom_beyond_those_A": 2.83, "Voronoi_volume_A3": 17.1, "Bader_charge_e": -0.27}, "top_over_the_lowest_form_eV": {"r²SCAN": 1.88}}, {"hop": 4, "between_forms": ["one that isn't listed", "one that isn't listed"], "atoms_that_move_A": [["Rh", 2.66]], "Rh_at_the_top": {"height_A": -3.23, "neighbours_A": {"Rh": [2.46, 2.47, 2.51, 2.52, 2.8, 2.91, 2.98, 2.98]}, "next_atom_beyond_those_A": 3.34, "Voronoi_volume_A3": 17.5, "Bader_charge_e": -0.01}, "top_over_the_lowest_form_eV": {"r²SCAN": 1.89}}, {"hop": 5, "between_forms": ["G", "F"], "atoms_that_move_A": [["Rh", 2.7]], "Rh_at_the_top": {"height_A": -0.87, "neighbours_A": {"Ti": [2.4, 2.49], "Rh": [2.47, 2.55, 2.65]}, "next_atom_beyond_those_A": 3.07, "Voronoi_volume_A3": 17.1, "Bader_charge_e": -0.71}, "top_over_its_two_ends_eV": {"r²SCAN": [1.06, 1.17]}, "top_over_the_lowest_form_eV": {"r²SCAN": 1.92}}], "lowest_route_along_[-101]": {"hops_in_a_repeat": 36, "repeat_A": {"[-101]": 5.37, "[1-21]": 9.31}, "highest_hop": 5, "migration_barrier_eV": {"r²SCAN": 1.92, "PBEsol": 1.97, "RPBE": 1.74}}, "lowest_route_along_[1-21]": {"hops_in_a_repeat": 36, "repeat_A": {"[-101]": 5.37, "[1-21]": 9.31}, "highest_hop": 5, "migration_barrier_eV": {"r²SCAN": 1.92, "PBEsol": 1.97, "RPBE": 1.74}}}, {"defect": "Hf as an interstitial, or on a site beside an interstitial Rh atom", "not_calculated": "The learned potential put this defect's forms, and any routes that it found, over 1 eV above another's."}], "result": {"in the perfect crystal": {"carried_in_r²SCAN_by": "Hf in place of Rh, with one Rh vacancy", "activation_energy_eV": {"r²SCAN": 3.54, "PBEsol": 3.87, "RPBE": 3.28}}, "along [-101]": {"carried_in_r²SCAN_by": "Hf in place of Rh, with one Rh vacancy", "activation_energy_eV": {"r²SCAN": 3.17, "PBEsol": 3.47, "RPBE": 2.95}}, "along [1-21]": {"carried_in_r²SCAN_by": "Hf in place of Rh, with one Rh vacancy", "activation_energy_eV": {"r²SCAN": 3.17, "PBEsol": 3.47, "RPBE": 2.95}}, "segregation_energy_eV_negative_if_bound": {"r²SCAN": 0.08, "PBEsol": 0.0, "RPBE": 0.02}, "easiest_top_over_the_lowest_state_in_the_perfect_crystal_eV": {"r²SCAN": 3.25, "PBEsol": 3.47, "RPBE": 2.96}, "easiest_direction_less_the_perfect_crystal_eV": {"r²SCAN": -0.37, "PBEsol": -0.4, "RPBE": -0.33}, "agreement": "The methods agree on the sign. In r²SCAN, PBEsol and RPBE the activation energy is lower along the interface. They span 0.07 eV, or 18% of the largest.", "with_the_segregation_energy_counted": {"about": "That difference plus the segregation energy is the change in the activation energy of the flux of Hf, while it's dilute and in equilibrium with the perfect crystal. A strongly bound one soon fills its sites, and then gains less.", "easiest_direction_less_the_perfect_crystal_eV": {"r²SCAN": -0.29, "PBEsol": -0.4, "RPBE": -0.32}, "agreement": "The methods agree on the sign. In r²SCAN, PBEsol and RPBE that flux has a lower activation energy along the interface. They span 0.11 eV, or 28% of the largest."}, "log10_rates": {"about": "The common logarithm of (kT/h) exp(−E/kT), per second, with that activation energy as E. The prefactor is assumed, and entropies and correlation are left out, so it may be off by a few powers of ten.", "at_100_C": {"easiest direction": {"r²SCAN": -29.9, "PBEsol": -34.0, "RPBE": -27.0, "spread": 7.0}, "perfect crystal": {"r²SCAN": -34.9, "PBEsol": -39.4, "RPBE": -31.4, "spread": 8.0}}, "at_400_C": {"easiest direction": {"r²SCAN": -10.6, "PBEsol": -12.8, "RPBE": -8.9, "spread": 3.9}, "perfect crystal": {"r²SCAN": -13.4, "PBEsol": -15.8, "RPBE": -11.4, "spread": 4.4}}}}, "structures": {"of": "Hf in place of Rh, with one Rh vacancy, at the interface, relaxed in r²SCAN", "cell_A": [[10.7495, 0.0, 0.0], [-5.3747, 9.3093, 0.0], [5.3747, -3.1031, 22.6404]], "interface_at_z_A": 11.32, "symbols": "N N N N N N N N N N N N N Ti Ti Ti Ti Ti Ti Ti Ti Ti Ti Ti Ti Ti Rh Rh Rh Rh Rh Rh Rh Rh Rh Rh Rh Rh Rh Rh Rh Rh Ti Ti Ti Ti Ti Ti Ti Ti Ti Ti Ti Ti Ti N N N N N N N N N N N N N Ti Ti Ti Ti Ti Ti Ti Ti Ti Ti Ti Ti Ti N N N N N N N N N N N N N Ti Ti Ti Ti Ti Ti Ti Ti Ti Ti Ti Ti Ti Rh Rh Rh Rh Rh Rh Rh Rh Rh Rh Rh Rh Rh Rh Rh Rh Rh Rh Rh Rh Rh Rh Rh Rh Rh Rh Rh Rh Rh Rh Rh Rh Rh Rh Rh Rh Rh Rh Rh Rh Rh Rh Rh Rh Rh Rh Rh Rh Rh Rh Rh Rh Rh Rh Rh Rh Rh Rh Rh Rh Rh Rh Rh Rh Rh Rh Rh Rh Rh Rh Rh Rh Rh Rh Rh Rh Rh Rh Hf", "lowest_form_A": [[9.93, 3.37, 18.46], [12.0, 1.18, 18.49], [2.04, 4.05, 18.47], [14.06, -0.97, 18.46], [4.16, 1.89, 18.52], [4.92, 4.77, 18.52], [-0.01, 6.21, 18.44], [6.21, -0.24, 18.47], [7.03, 2.67, 18.52], [7.85, 5.52, 18.47], [8.24, -2.38, 18.46], [9.1, 0.5, 18.49], [11.13, -1.67, 18.49], [8.7, 2.19, 19.66], [10.74, 0.0, 19.64], [11.54, 2.84, 19.67], [12.8, -2.11, 19.67], [2.91, 0.68, 19.66], [3.64, 3.53, 19.66], [9.51, 5.06, 19.66], [4.99, -1.45, 19.66], [5.87, 1.4, 19.66], [6.59, 4.39, 19.66], [1.61, 5.72, 19.66], [7.88, -0.72, 19.67], [4.5, 6.45, 19.66], [-0.01, 6.21, 21.76], [3.95, -0.75, 21.79], [2.63, 1.65, 21.8], [1.39, 3.95, 21.79], [2.73, 6.26, 21.79], [6.63, -0.76, 21.79], [5.28, 1.58, 21.92], [4.09, 3.95, 21.92], [5.47, 6.21, 21.8], [9.43, -0.79, 21.76], [8.0, 1.46, 21.8], [6.73, 3.8, 21.92], [8.09, 6.13, 21.79], [12.08, -0.73, 21.76], [10.71, 1.54, 21.76], [9.42, 3.81, 21.79], [7.42, 7.14, 12.39], [9.54, 4.95, 12.3], [4.89, -1.37, 12.4], [0.86, 2.88, 12.38], [1.73, 5.8, 12.39], [7.85, -0.67, 12.41], [2.84, 0.74, 12.41], [3.74, 3.61, 12.42], [4.57, 6.48, 12.39], [10.74, 0.01, 12.42], [5.74, 1.48, 12.41], [6.61, 4.28, 12.4], [8.69, 2.13, 12.38], [-1.66, 6.66, 13.51], [0.44, 4.56, 13.53], [1.21, 7.44, 13.54], [2.5, 2.4, 13.6], [3.32, 5.28, 13.6], [9.49, -1.17, 13.58], [4.53, 0.26, 13.59], [5.37, 3.12, 13.62], [6.19, 5.96, 13.59], [12.39, -0.49, 13.57], [7.43, 0.99, 13.59], [8.28, 3.82, 13.56], [10.36, 1.69, 13.56], [7.86, 5.49, 14.76], [9.93, 3.36, 14.76], [-0.01, 6.22, 14.73], [11.99, 1.2, 14.79], [2.07, 4.07, 14.78], [2.89, 6.94, 14.78], [3.29, -0.95, 14.77], [4.14, 1.92, 14.79], [4.95, 4.78, 14.79], [11.15, -1.67, 14.79], [6.19, -0.21, 14.78], [7.03, 2.65, 14.78], [9.09, 0.5, 14.8], [9.51, 5.02, 16.0], [11.58, 2.87, 16.02], [1.64, 5.74, 16.01], [2.89, 0.71, 16.03], [3.72, 3.59, 16.05], [4.53, 6.46, 16.04], [4.95, -1.43, 16.01], [5.79, 1.45, 16.05], [6.61, 4.31, 16.04], [12.81, -2.15, 16.02], [7.85, -0.7, 16.03], [8.68, 2.17, 16.03], [10.74, 0.01, 16.03], [8.27, 3.84, 17.28], [10.34, 1.69, 17.27], [0.42, 4.54, 17.27], [12.4, -0.48, 17.27], [2.48, 2.38, 17.29], [3.29, 5.26, 17.29], [9.09, 6.68, 17.27], [4.55, 0.24, 17.29], [5.37, 3.11, 17.32], [6.18, 5.98, 17.28], [6.6, -1.9, 17.27], [7.45, 0.97, 17.28], [9.49, -1.18, 17.27], [-4.04, 8.55, 1.43], [-0.04, 1.53, 1.42], [-1.4, 3.86, 1.43], [-2.7, 6.25, 1.44], [-1.35, 8.57, 1.44], [2.65, 1.55, 1.41], [1.29, 3.85, 1.44], [-0.01, 6.2, 1.47], [1.37, 8.5, 1.45], [5.38, 1.55, 1.41], [4.01, 3.86, 1.4], [2.7, 6.17, 1.44], [4.05, 8.51, 1.44], [8.06, 1.53, 1.42], [6.69, 3.89, 1.4], [5.38, 6.22, 1.41], [-2.7, 7.76, 3.63], [1.32, 0.77, 3.62], [-0.04, 3.08, 3.62], [-1.37, 5.42, 3.62], [-0.01, 7.74, 3.6], [4.01, 0.78, 3.62], [2.65, 3.1, 3.58], [1.33, 5.41, 3.62], [2.68, 7.73, 3.62], [6.7, 0.76, 3.61], [5.36, 3.09, 3.61], [4.03, 5.41, 3.62], [5.37, 7.74, 3.63], [9.38, 0.75, 3.62], [8.04, 3.1, 3.58], [6.71, 5.42, 3.62], [-1.38, 6.96, 5.81], [2.67, -0.03, 5.83], [1.32, 2.3, 5.8], [-0.04, 4.63, 5.8], [1.32, 6.97, 5.79], [5.36, -0.02, 5.79], [4.01, 2.31, 5.8], [2.66, 4.62, 5.8], [4.01, 6.96, 5.82], [8.04, -0.01, 5.81], [6.7, 2.32, 5.8], [5.36, 4.64, 5.82], [6.71, 6.95, 5.86], [10.73, -0.02, 5.82], [9.37, 2.31, 5.8], [8.04, 4.66, 5.81], [4.0, -0.84, 7.98], [2.66, 1.52, 8.01], [1.31, 3.82, 7.98], [2.65, 6.14, 7.99], [6.74, -0.82, 7.97], [3.99, 3.86, 8.0], [5.32, 6.17, 8.02], [9.39, -0.81, 8.02], [8.06, 1.54, 8.0], [6.7, 3.96, 7.99], [10.73, 6.17, 7.92], [12.08, -0.8, 8.02], [10.71, 1.53, 8.02], [9.34, 3.88, 7.96], [1.2, 5.35, 10.17], [0.0, 7.71, 10.13], [4.06, 0.75, 10.31], [2.62, 3.03, 10.26], [3.91, 5.35, 10.29], [2.69, 7.65, 10.26], [6.78, 0.7, 10.32], [5.33, 3.12, 10.34], [6.67, 5.5, 10.25], [5.37, 7.76, 10.29], [9.37, 0.72, 10.3], [7.98, 3.16, 10.24], [-1.52, 5.54, 9.99], [-2.7, 7.84, 10.25], [1.27, 0.8, 10.32], [-0.15, 3.08, 10.25], [5.38, 1.54, 8.06]], "top_of_the_easiest_route_A": [[9.93, 3.37, 18.46], [12.0, 1.18, 18.49], [2.04, 4.05, 18.47], [14.06, -0.97, 18.46], [4.16, 1.89, 18.52], [4.92, 4.77, 18.52], [-0.01, 6.21, 18.44], [6.21, -0.24, 18.47], [7.03, 2.67, 18.52], [7.85, 5.52, 18.47], [8.24, -2.38, 18.46], [9.1, 0.5, 18.49], [11.13, -1.67, 18.49], [8.7, 2.19, 19.66], [10.74, 0.0, 19.64], [11.54, 2.84, 19.67], [12.8, -2.11, 19.67], [2.91, 0.68, 19.66], [3.64, 3.53, 19.66], [9.51, 5.06, 19.66], [4.99, -1.45, 19.66], [5.87, 1.4, 19.66], [6.59, 4.39, 19.66], [1.61, 5.72, 19.66], [7.88, -0.72, 19.67], [4.5, 6.45, 19.66], [-0.01, 6.21, 21.76], [3.95, -0.75, 21.79], [2.63, 1.65, 21.8], [1.39, 3.95, 21.79], [2.73, 6.26, 21.79], [6.63, -0.76, 21.79], [5.28, 1.58, 21.92], [4.09, 3.95, 21.92], [5.47, 6.21, 21.8], [9.43, -0.79, 21.76], [8.0, 1.46, 21.8], [6.73, 3.8, 21.92], [8.09, 6.13, 21.79], [12.08, -0.73, 21.76], [10.71, 1.54, 21.76], [9.42, 3.81, 21.79], [7.44, 7.11, 12.37], [9.56, 4.93, 12.4], [4.92, -1.45, 12.4], [0.92, 2.87, 12.36], [1.76, 5.78, 12.45], [7.86, -0.67, 12.4], [2.88, 0.7, 12.34], [3.75, 3.62, 12.38], [4.59, 6.47, 12.38], [10.76, 0.0, 12.41], [5.78, 1.48, 12.35], [6.64, 4.27, 12.42], [8.71, 2.12, 12.41], [-1.65, 6.64, 13.55], [0.47, 4.54, 13.57], [1.24, 7.43, 13.56], [2.52, 2.38, 13.6], [3.34, 5.27, 13.62], [9.5, -1.17, 13.57], [4.55, 0.25, 13.51], [5.37, 3.12, 13.6], [6.2, 5.96, 13.6], [12.4, -0.5, 13.56], [7.43, 0.99, 13.58], [8.29, 3.81, 13.59], [10.38, 1.69, 13.56], [7.86, 5.49, 14.77], [9.95, 3.34, 14.78], [0.01, 6.21, 14.76], [12.0, 1.19, 14.78], [2.09, 4.06, 14.79], [2.9, 6.95, 14.79], [3.3, -0.96, 14.76], [4.14, 1.9, 14.77], [4.96, 4.78, 14.79], [11.16, -1.68, 14.78], [6.2, -0.22, 14.76], [7.04, 2.64, 14.79], [9.1, 0.5, 14.79], [9.52, 5.01, 16.02], [11.59, 2.86, 16.02], [1.66, 5.73, 16.02], [2.9, 0.71, 16.02], [3.73, 3.58, 16.04], [4.54, 6.45, 16.04], [4.96, -1.43, 16.01], [5.79, 1.44, 16.04], [6.61, 4.3, 16.05], [12.81, -2.15, 16.02], [7.85, -0.7, 16.02], [8.69, 2.16, 16.03], [10.75, 0.01, 16.02], [8.27, 3.84, 17.29], [10.34, 1.68, 17.27], [0.42, 4.54, 17.28], [12.4, -0.49, 17.26], [2.48, 2.37, 17.28], [3.3, 5.25, 17.29], [9.09, 6.68, 17.27], [4.55, 0.23, 17.28], [5.37, 3.1, 17.31], [6.18, 5.98, 17.28], [6.61, -1.9, 17.27], [7.45, 0.97, 17.28], [9.5, -1.18, 17.27], [-4.06, 8.57, 1.42], [-0.05, 1.55, 1.42], [-1.41, 3.87, 1.44], [-2.71, 6.25, 1.44], [-1.35, 8.58, 1.44], [2.64, 1.56, 1.41], [1.28, 3.86, 1.45], [-0.02, 6.21, 1.48], [1.36, 8.52, 1.44], [5.37, 1.56, 1.41], [4.0, 3.86, 1.4], [2.68, 6.18, 1.44], [4.02, 8.52, 1.42], [8.04, 1.54, 1.41], [6.68, 3.9, 1.41], [5.36, 6.22, 1.41], [-2.72, 7.78, 3.62], [1.3, 0.78, 3.58], [-0.05, 3.11, 3.63], [-1.4, 5.45, 3.61], [-0.03, 7.77, 3.63], [3.99, 0.8, 3.61], [2.64, 3.11, 3.62], [1.31, 5.42, 3.63], [2.66, 7.75, 3.62], [6.68, 0.78, 3.61], [5.33, 3.11, 3.61], [4.02, 5.43, 3.59], [5.34, 7.76, 3.62], [9.36, 0.78, 3.62], [8.01, 3.11, 3.62], [6.68, 5.44, 3.61], [-1.39, 6.99, 5.79], [2.63, 0.0, 5.78], [1.28, 2.33, 5.81], [-0.04, 4.65, 5.82], [1.3, 6.98, 5.81], [5.33, 0.02, 5.81], [3.97, 2.32, 5.81], [2.64, 4.64, 5.82], [3.98, 6.98, 5.81], [8.03, 0.01, 5.81], [6.66, 2.34, 5.82], [5.32, 4.66, 5.8], [6.66, 7.0, 5.8], [10.7, 0.01, 5.8], [9.35, 2.34, 5.81], [8.02, 4.68, 5.79], [-0.07, 6.22, 7.95], [4.01, -0.77, 7.97], [2.63, 1.5, 7.96], [2.63, 6.18, 7.99], [6.69, -0.77, 7.98], [5.29, 1.55, 8.08], [4.03, 3.83, 8.0], [5.29, 6.19, 8.01], [9.34, -0.8, 8.02], [7.98, 1.58, 8.01], [6.67, 3.91, 7.99], [7.98, 6.25, 7.96], [12.04, -0.76, 8.01], [10.63, 1.55, 8.0], [9.3, 3.92, 7.99], [1.11, 5.42, 10.28], [-0.02, 7.82, 10.12], [3.26, 2.14, 10.45], [3.81, 5.29, 10.3], [2.64, 7.66, 10.27], [6.67, 0.77, 10.26], [5.47, 3.23, 10.26], [6.63, 5.57, 10.27], [5.31, 7.79, 10.3], [9.26, 0.75, 10.33], [7.98, 3.2, 10.3], [-1.47, 5.6, 10.16], [-2.67, 8.07, 10.29], [1.1, 0.81, 10.22], [-0.24, 3.1, 10.32], [1.35, 3.81, 8.19]]}, "notes_on_the_results": {"doubts": ["For Hf in place of Rh, with one Rh vacancy, at the interface: the host can rebuild around it into a structure that is 0.51 eV lower in r²SCAN, at the relaxations' settings. That was set aside, so its forms here are only metastable, and a route through rebuilt ones might have a lower top."]}, "run_times": ["search for forms and paths on the learned potential PET-MAD, 19 runs (107 to 187 atoms): 2 to 3,652 s each on 8 vCPUs (AMD EPYC, Intel Xeon).", "search for forms and paths on the learned potential PET-MAD, 2 runs (186 to 188 atoms): 7,573 to 11,349 s each on 16 vCPUs (AMD EPYC).", "force constants on the learned potential PET-MAD, from which DFT's optimiser starts, 20 runs (186 to 187 atoms): 59 to 339 s each on 8 vCPUs (AMD EPYC, Intel Xeon).", "r²SCAN relaxations of forms, paths and saddles in the DFT code, 25 runs (186 to 187 atoms): 16 to 117 s each on one H100.", "r²SCAN single point, with a search for lower electronic states, in the DFT code, 21 runs (107 to 187 atoms): 36 to 89 s each on one H100.", "PBEsol stresses of the perfect crystal, for its lattice, in the DFT code (1 atoms): 6 s on 16 vCPUs (AMD EPYC).", "PBEsol single point, with a search for lower electronic states, in the DFT code, 9 runs (107 to 187 atoms): 23 to 57 s each on one H100.", "RPBE stresses of the perfect crystal, for its lattice, in the DFT code (1 atoms): 5 s on 16 vCPUs (AMD EPYC).", "RPBE single point, with a search for lower electronic states, in the DFT code, 10 runs (107 to 187 atoms): 23 to 75 s each on one H100.", "r²SCAN single point, with a search for lower electronic states, in the DFT code (187 atoms): 116 s on one H200.", "PBEsol single point, with a search for lower electronic states, in the DFT code, 2 runs (108 to 187 atoms): 21 to 75 s each on one H200.", "r²SCAN relaxations of forms, paths and saddles in the DFT code, 6 runs (107 to 108 atoms): 183 to 671 s each on 8 vCPUs (AMD EPYC, AMD EPYC 9755, Intel Xeon).", "RPBE single point, with a search for lower electronic states, in the DFT code (108 atoms): 22 s on one H200."]}